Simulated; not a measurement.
{"formula": "SnBi3", "space_group": "R-3m", "property": "Bader charges", "method": {"name": "r²SCAN+rVV10, with Bader's analysis of the density", "program": "our DFT code", "known_error": "In our tests on over 100 crystals, our DFT code's and VASP's mean charges of an element differed by 0.01 e in the median, and by about 0.3 e at most, in perchlorates, where our DFT code's match a calculation with all the electrons."}, "notes": ["A Bader charge is not an oxidation state: in a salt it's usually smaller, and in an alloy it also counts how the atoms share the space.", "Our own script averages the atoms' charges, and gives any maximum of the density on a bond between two like atoms of a non-metal or metalloid to those atoms.", "Electrons between the atoms, as in an electride, count as an atom's unless the density has a maximum there.", "The values leave out spin–orbit coupling."], "structure": {"cell": {"a": 8.876, "c": 11.759}, "sites": [["Sn", "6c", 0, 0, 0.2369], ["Bi", "18h", 0.1655, 0.8345, 0.5701]], "relaxed_in": "r²SCAN+rVV10", "starting_structure": "a guess, made by putting other elements into another crystal's structure, and relaxing or resizing it with learned potentials"}, "values": {"mean_charges_e": {"Sn": 0.16, "Bi": -0.05}, "mean_basin_volumes_Å3": {"Sn": 30.7, "Bi": 34.3}}, "ground_state": {"method": "r²SCAN+rVV10", "program": "our DFT code", "energy_above_hull_meV_per_atom": 62, "magnetic_order": "none"}, "notes_on_the_results": {"notes": ["The remaining notes are on the crystal's structure and ground state.", "Spin–orbit coupling takes the ground state's density of states at the Fermi level from 0.37 to 0.47 per eV per atom."]}, "run_times": {"this_property": ["Our DFT code, r²SCAN+rVV10 single point with Bader charges (8 atoms, 500 k-points): 9 s on 16 vCPUs (AMD EPYC)."]}}